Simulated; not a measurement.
{"title": "Ordered monolayers of R–COOH (R = 11-aminoundecyl) on bare RuAl(110)", "method": "Plane-wave PAW DFT in VASP 6.6.1, at 0 K with no vibrations. rev-vdW-DF2 relaxed the structures, and r²SCAN+rVV10, optB88-vdW and BEEF-vdW are single points on those. The three vdW-DFs use VASP's recommended PAW datasets at 500 eV, and r²SCAN+rVV10 harder ones at 600 eV. The single points have real-space projectors, a dipole correction and on a metal a finer mesh of k-points than the relaxations. Smearing is Gaussian, of 0.15 eV on a metal and otherwise 0.03, and energies are extrapolated to none. At each density, rigid molecules with extended chains were packed from random starts, the learned potential PET-MAD-S with D3 relaxed and varied the best of those, and DFT relaxed the lowest few. The free molecule is the lowest of up to four conformers, with its chain extended.", "known_errors": "This kind of calculation missed our marks against measured monolayers, each of which was compared at its measured density, or else at the one with the lowest energy per molecule. For 33 layers the change of work function was off by 0.5 to 0.6 eV (69 to 87%, by the functional), mostly too negative, which is about as poor as guessing one value. Only 8 of those were measured from a clean face, and there rev-vdW-DF2 was off by 0.4 eV (56%). The tilts of 22 were off by 23° (109%), mostly too large. The thicknesses of 13 were off by 18%, and the densities of 18 by 19%, both mostly too small. The energies are unchecked. A second, harder search of 55 random layers found a packing over 0.1 eV lower for 3 of them, by up to 0.3 eV (16%). It moved their changes of work function, which depend strongly on the packing, by about 0.14 eV (12%) on average, and by up to 1.6 eV. Finer k-points moved 16 layers' energies by at most 0.02 eV (0.3% on average). The layer is a perfect crystal with at most three molecules in its cell, on a flat face. So small a cell can space the heads unevenly, which overstates a layer's crowding. A real layer has disordered chains, domains and pinholes, and may rebuild the face, as thiolates do on Cu, Ag and Au by binding adatoms. The search started from the stated form of the head, with acidic protons free to move, so another form may be lower. No barrier to forming the layer, or to its falling apart, was calculated. The energies leave out the entropy that a gas loses on binding, and any solvent, so they don't by themselves say which density forms. ", "face": {"name": "bare RuAl(110)", "made": "The slab was cut from the bulk crystal, with 4 atomic layers. The lowest 2 are held at the bulk's places. It keeps the lattice constants of r²SCAN+rVV10, and was relaxed again in each layer's own cell.", "caveat": "In r²SCAN+rVV10 this slab is slightly lower with weak magnetic moments, which may be an artefact of the functional."}, "molecule": {"formula": "C₁₂H₂₅NO₂", "smiles": "OC(=O)CCCCCCCCCCCN", "R": "11-aminoundecyl"}, "equation": "R–COOH → RCOO* + ½ H₂", "notation": "* marks what is on the face, and a negative energy is downhill from the clean face and the gas. A tilt is from the face's normal, and the thickness runs from the clean face's highest atom to each molecule's highest, both other than H, and is averaged over the cell's molecules. The change of work function is that of the vacuum level over the face, against that under the slab.", "layers": [{"molecules_per_nm²": 5.32, "area_per_molecule_Å²": 18.8, "molecules_in_the_cell": 2, "k_points": "6×8", "energy_of_the_equation_per_molecule_eV": {"rev-vdW-DF2": -2.36, "r²SCAN+rVV10": -2.44, "optB88-vdW": -2.89, "BEEF-vdW": -1.77}, "energy_per_area_in_rev-vdW-DF2_eV_per_nm²": -12.5, "change_of_work_function_eV": {"rev-vdW-DF2": -1.93, "r²SCAN+rVV10": -1.99, "optB88-vdW": -1.87, "BEEF-vdW": -1.78}, "work_function_of_the_clean_slab_eV": {"rev-vdW-DF2": 4.94, "r²SCAN+rVV10": 4.81, "optB88-vdW": 4.91, "BEEF-vdW": 4.91}, "tilt_of_each_tail_degrees": [26, 26], "thickness_Å": 16.5, "gauche_bonds_within_the_cell's_tails": 0, "each_molecule's_bonds_to_the_face_Å": ["O–Al 1.89, O–Ru 2.13", "O–Al 1.89, O–Ru 2.16"], "packings_relaxed_with_the_potential": 80, "DFT's_other_packings_above_it_eV_per_molecule": [0.04, 0.05]}, {"molecules_per_nm²": 3.99, "area_per_molecule_Å²": 25.1, "molecules_in_the_cell": 1, "k_points": "7×10", "energy_of_the_equation_per_molecule_eV": {"rev-vdW-DF2": -2.32, "r²SCAN+rVV10": -2.35, "optB88-vdW": -2.83, "BEEF-vdW": -1.94}, "energy_per_area_in_rev-vdW-DF2_eV_per_nm²": -9.3, "change_of_work_function_eV": {"rev-vdW-DF2": -2.25, "r²SCAN+rVV10": -2.31, "optB88-vdW": -2.21, "BEEF-vdW": -2.11}, "work_function_of_the_clean_slab_eV": {"rev-vdW-DF2": 4.95, "r²SCAN+rVV10": 4.8, "optB88-vdW": 4.91, "BEEF-vdW": 4.9}, "tilt_of_each_tail_degrees": [45], "thickness_Å": 13.3, "gauche_bonds_within_the_cell's_tails": 0, "each_molecule's_bonds_to_the_face_Å": ["O–Al 1.91, O–Ru 2.13"], "packings_relaxed_with_the_potential": 80, "DFT's_other_packings_above_it_eV_per_molecule": [0.08, 0.14]}, {"molecules_per_nm²": 3.19, "area_per_molecule_Å²": 31.3, "molecules_in_the_cell": 2, "k_points": "5×6", "energy_of_the_equation_per_molecule_eV": {"rev-vdW-DF2": -2.2, "r²SCAN+rVV10": -2.28, "optB88-vdW": -2.67, "BEEF-vdW": -1.74}, "energy_per_area_in_rev-vdW-DF2_eV_per_nm²": -7.0, "change_of_work_function_eV": {"rev-vdW-DF2": -1.85, "r²SCAN+rVV10": -1.88, "optB88-vdW": -1.81, "BEEF-vdW": -1.71}, "work_function_of_the_clean_slab_eV": {"rev-vdW-DF2": 4.95, "r²SCAN+rVV10": 4.81, "optB88-vdW": 4.92, "BEEF-vdW": 4.91}, "tilt_of_each_tail_degrees": [57, 57], "thickness_Å": 10.9, "gauche_bonds_within_the_cell's_tails": 0, "each_molecule's_bonds_to_the_face_Å": ["O–Al 1.88, O–Ru 2.15", "O–Ru 2.11, O–Ru 2.15"], "packings_relaxed_with_the_potential": 80, "DFT's_other_packings_above_it_eV_per_molecule": [0.05, 0.05]}], "between_the_densities": {"molecules_per_nm²_with_the_lowest_energy_per_molecule": {"rev-vdW-DF2": 5.32, "r²SCAN+rVV10": 5.32, "optB88-vdW": 5.32, "BEEF-vdW": 3.99}, "one_density_is_within_0.05_eV_of_the_lowest_in_every_method": false, "energy_of_each_added_molecule_eV": {"from 3.19 to 3.99 per nm²": {"rev-vdW-DF2": -2.8, "r²SCAN+rVV10": -2.6, "optB88-vdW": -3.5, "BEEF-vdW": -2.7}, "from 3.99 to 5.32 per nm²": {"rev-vdW-DF2": -2.5, "r²SCAN+rVV10": -2.7, "optB88-vdW": -3.1, "BEEF-vdW": -1.3}}, "note": "An added molecule's energy is a small difference between two layers, which magnifies their errors several times."}, "structure_of_one_layer": {"molecules_per_nm²": 5.32, "cell_Å": [[-5.954, 4.21, 0.0], [-2.977, -4.21, 0.0], [0.0, 0.0, 42.0]], "atoms_Å": ["Ru -2.98 2.10 1.00 held", "Al -1.49 0.00 1.00 held", "Ru -2.98 0.00 3.10 held", "Al -4.47 -2.10 3.10 held", "Ru -2.95 2.11 5.22", "Al -4.53 0.05 5.13", "Ru -5.87 0.01 7.36", "Al -4.44 2.12 7.24", "Ru -2.98 -2.10 1.00 held", "Al -7.44 0.00 1.00 held", "Ru 0.00 0.00 3.10 held", "Al -1.49 -2.10 3.10 held", "Ru -2.97 -2.06 5.36", "Al -1.45 0.04 5.16", "Ru -3.06 -0.15 7.12", "Al -4.60 -2.27 7.57", "Ru -5.95 2.10 1.00 held", "Al -4.47 0.00 1.00 held", "Ru -5.95 0.00 3.10 held", "Al -4.47 2.10 3.10 held", "Ru -5.99 2.13 5.23", "Al -7.41 0.01 5.21", "Ru -2.97 -4.25 7.29", "Al -1.46 -2.17 7.64", "O 0.01 -0.21 9.41", "C -0.85 -0.89 10.04", "O -1.62 -1.76 9.48", "C -1.07 -0.65 11.51", "C 0.09 -0.02 12.27", "C -0.35 0.38 13.68", "C 0.76 0.96 14.56", "C 0.26 1.39 15.94", "C 1.36 1.94 16.84", "C 0.86 2.36 18.22", "C 1.97 2.89 19.13", "C 1.49 3.25 20.54", "C 2.64 3.64 21.47", "C 2.21 3.88 22.91", "N 3.35 3.75 23.83", "H -1.39 -1.59 11.97", "H -1.95 0.03 11.54", "H 0.93 -0.74 12.32", "H 0.46 0.85 11.70", "H -1.18 1.11 13.62", "H -0.78 -0.51 14.20", "H 1.57 0.22 14.67", "H 1.21 1.83 14.05", "H -0.54 2.14 15.82", "H -0.21 0.52 16.44", "H 1.83 2.81 16.35", "H 2.16 1.19 16.96", "H 0.07 3.13 18.11", "H 0.37 1.50 18.71", "H 2.76 2.12 19.21", "H 2.44 3.77 18.66", "H 0.75 4.07 20.48", "H 0.96 2.39 20.97", "H 3.16 4.53 21.07", "H 3.39 2.82 21.47", "H 1.69 4.86 22.98", "H 1.47 3.11 23.20", "H 4.13 4.40 23.63", "H 3.06 3.93 24.79", "O -5.66 -0.07 9.50", "C -5.18 -1.09 10.06", "O -4.85 -2.18 9.44", "C -4.93 -1.10 11.55", "C -4.88 0.25 12.26", "C -4.37 0.07 13.69", "C -4.28 1.34 14.53", "C -3.72 1.06 15.93", "C -3.62 2.30 16.81", "C -3.07 2.00 18.21", "C -2.98 3.23 19.11", "C -2.49 2.92 20.52", "C -2.53 4.13 21.45", "C -2.17 3.82 22.90", "N -2.69 4.85 23.80", "H -3.98 -1.64 11.69", "H -5.71 -1.75 12.01", "H -4.22 0.93 11.69", "H -5.88 0.72 12.25", "H -5.03 -0.66 14.21", "H -3.37 -0.41 13.66", "H -3.64 2.08 14.02", "H -5.28 1.80 14.61", "H -4.36 0.31 16.43", "H -2.73 0.59 15.83", "H -4.62 2.78 16.91", "H -2.97 3.05 16.32", "H -3.72 1.24 18.70", "H -2.07 1.53 18.12", "H -2.31 3.98 18.64", "H -3.98 3.70 19.17", "H -3.13 2.12 20.96", "H -1.47 2.50 20.48", "H -3.55 4.56 21.43", "H -1.86 4.92 21.06", "H -2.65 2.86 23.18", "H -1.07 3.65 22.98", "H -2.44 4.64 24.77", "H -2.32 5.80 23.61"]}, "run_times": ["rev-vdW-DF2 relaxation of a molecule in VASP, with the learned potential PET-MAD-S choosing the steps, 4 runs (40 atoms): 413 to 710 s each on 32 vCPUs (AMD EPYC).", "single points of a molecule in VASP, in rev-vdW-DF2, optB88-vdW, BEEF-vdW (40 atoms): 403 s on 32 vCPUs (AMD EPYC).", "single points of a molecule in VASP, in r²SCAN+rVV10 (40 atoms): 437 s on 32 vCPUs (AMD EPYC).", "rev-vdW-DF2 relaxation of a molecule in VASP, with the learned potential PET-MAD-S choosing the steps (2 atoms): 160 s on 8 vCPUs (AMD EPYC).", "single points of a molecule in VASP, in rev-vdW-DF2, optB88-vdW, BEEF-vdW (2 atoms): 206 s on 8 vCPUs (AMD EPYC).", "single points of a molecule in VASP, in r²SCAN+rVV10 (2 atoms): 183 s on 8 vCPUs (AMD EPYC).", "search over packings with the learned potential PET-MAD-S and D3, 2 runs (102 to 118 atoms): 553 to 627 s each on 32 vCPUs (AMD EPYC).", "rev-vdW-DF2 relaxation in VASP, with the learned potential PET-MAD-S choosing the steps, 9 runs (55 to 118 atoms): 669 to 3,179 s each on 32 vCPUs (AMD EPYC, Intel Xeon).", "rev-vdW-DF2 relaxation in VASP, with the learned potential PET-MAD-S choosing the steps, 8 runs (16 to 40 atoms): 484 to 1,945 s each on 16 vCPUs (AMD EPYC, Intel Xeon).", "single points in VASP, in rev-vdW-DF2, optB88-vdW, BEEF-vdW, 5 runs (55 to 118 atoms): 1,383 to 5,484 s each on 32 vCPUs (AMD EPYC, Intel Xeon).", "single points in VASP, in rev-vdW-DF2, optB88-vdW, BEEF-vdW, 5 runs (16 to 40 atoms): 1,184 to 2,737 s each on 16 vCPUs (AMD EPYC, Intel Xeon).", "single points in VASP, in r²SCAN+rVV10, 6 runs (16 to 118 atoms): 1,364 to 6,735 s each on 32 vCPUs (AMD EPYC, Intel Xeon).", "single points in VASP, in rev-vdW-DF2, with spin, 3 runs (55 to 118 atoms): 730 to 1,911 s each on 32 vCPUs (AMD EPYC, Intel Xeon).", "search over packings with the learned potential PET-MAD-S and D3 (55 atoms): 230 s on 16 vCPUs (Intel Xeon)."]}